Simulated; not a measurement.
{"material": "P2/c ZnWO₄(110) on Fd-3m C(100)", "family": "junctions of semiconductors and insulators", "design": {"substrate": "C", "film": "ZnWO4", "fit": 1}, "method": "One abrupt interface between two stoichiometric slabs in vacuum, at 0 K, with the film strained to the substrate. Indices are on the axes of each space group's standard setting. Each crystal was relaxed beforehand in r²SCAN+rVV10 in VASP. The learned potential PET-MAD ranked its faces and endings, and with D3 chose the arrangement, and but for magnetic metals and some other magnets set the film's thinning and inner displacements and each slab's far face, which DFT holds as they are. r²SCAN+rVV10 in our DFT code (PAW, 480 eV, dipole correction) relaxed up to 6 Å on each side of the interface, and the same atoms of each slab alone, for up to three pairs of endings. The values are those of the pair with the highest work of separation less the cost of its two cuts, which is the potential's less what the bare slabs gain in DFT. Band edges are those of the unstrained bulk crystals in HSE06, plus any spin–orbit shift from r²SCAN in VASP, lined up by the atoms' potentials in each slab's middle, and followed to the interface along any field there.", "check_against_measurements": {"summary": "The valence offsets were compared with published measurements on 103 pairs, whatever face was measured, and the conduction offsets on 40, many of them derived from measured gaps. They were 0.91 and 0.93 eV off (root mean square). Half of the valence offsets were within 0.38 eV, but 19 missed by over 1 eV, and the worst by 3.9 eV. Sorted afterwards, those with a face that is said to be made neutral by a partly filled plane, or with a warning of a field, did no better than predicting no change, and those with a gap of over 6 eV were about 1.2 eV off. The work and the dipole are unchecked. About a fifth of the library was added after this comparison: most of its magnets, ordered alloys and semimetals, every crystal of over 24 atoms, and those with Pr, Nd or a noble gas.", "properties": {"valence offset": {"bar": "missed, with a mean error in a change of 0.92 eV, against a bar of 0.35 and 1.76 for predicting no change", "least_change_taken_as_resolved": "0.95 eV"}, "conduction offset": {"bar": "missed, with a mean error in a change of 0.70 eV, against a bar of 0.35 and 1.42 for predicting no change", "least_change_taken_as_resolved": "0.95 eV"}}}, "known_limit": "Our DFT code often warns that a k-mesh, which is shifted off Γ, lacks the crystal's symmetry. For 107 bulk crystals with that warning, the HSE06 gaps were within 0.1 eV of VASP's. Its effect on the slabs is untested.", "warnings": ["Nothing tests how far the two crystals would react in time, or whether this interface could be grown. Other faces, endings or oxygen contents can give very different values."], "caution": "Some of these results are doubtful; see the notes after them.", "substrate": {"formula": "C", "space_group": "Fd-3m", "lattice_lengths_A": [3.559, 3.559, 3.559], "face": "(100)", "cells_in_the_ending": 1, "outer_planes_before_relaxing": "C, C at 0.9 Å, C at 1.8 Å, C at 2.7 Å", "hse06_gap_eV": 5.3, "r2scan_rvv10_gap_without_spin_orbit_coupling_eV": 4.34, "spin_orbit_coupling_included": false, "bare_ionisation_energy_eV": 6.68, "bare_electron_affinity_eV": 1.38}, "film": {"formula": "ZnWO4", "space_group": "P2/c", "lattice_lengths_A": [4.661, 5.689, 4.908], "face": "(110)", "cells_in_the_ending": 1, "outer_planes_before_relaxing": "ZnWO₂, O₂ at 0.8 Å, O₂ at 2.0 Å, ZnWO₂ at 2.7 Å", "on_the_relaxed_bare_face": "each element's outermost atom lies at a depth of 0.0 Å for O, 1.1 Å for W and 1.3 Å for Zn", "note": "The lattice lengths are the unstrained crystal's, and the bare levels the strained film's.", "hse06_gap_eV": 4.35, "r2scan_rvv10_gap_without_spin_orbit_coupling_eV": 3.26, "spin_orbit_coupling_included": true, "bare_ionisation_energy_eV": 9.51, "bare_electron_affinity_eV": 5.16}, "fit": "1 cell of ZnWO₄(110) on 6 of C(100), with [001] along [011], in 38.0 Å² and 168 atoms; the film is strained by +2.9% and +2.3% in the plane and −2.9% along its normal", "values": {"valence_offset_eV": -2.66, "conduction_offset_eV": -3.62, "work_of_separation_J_per_m2": 1.13, "shortest_distance_across_A": 1.42, "interface_dipole_eV": 0.16, "alignment": "staggered (type II), with the lower conduction edge in ZnWO₄ and the higher valence edge in C"}, "standard_errors": {}, "definitions": {"valence_offset_eV": "The film's valence edge less the substrate's.", "conduction_offset_eV": "The film's conduction edge less the substrate's.", "work_of_separation_J_per_m2": "The energy to part the interface into two relaxed slabs, with the film still strained.", "shortest_distance_across_A": "The shortest distance between an atom of the substrate and one of the film.", "interface_dipole_eV": "How far joining raises the film's levels against the substrate's, from where a common vacuum level puts them."}, "search": ["the learned potential PET-MAD, with D3's dispersion, relaxed 32 placings of 2 pairs of endings, and has a work of separation of 0.80 J/m² for this one", "C ends, before relaxing and in one cell of its face, in C, C at 0.9 Å, C at 1.8 Å, C at 2.7 Å", "ZnWO₄ ends, before relaxing and in one cell of its face, in ZnWO₂, O₂ at 0.8 Å, O₂ at 2.0 Å, ZnWO₂ at 2.7 Å", "the far face of C, away from the interface, is capped with hydrogen, which the count of atoms includes"], "other_endings": ["in the same DFT with ZnWO₄ ending in O, O at 1.1 Å, ZnWO₂ at 1.8 Å, ZnWO₂ at 2.8 Å (the cut goes through a plane of O₂, and leaves it partly filled, with O), which ranks 0.42 J/m² behind: valence offset −1.91 eV, conduction offset −2.87 eV, dipole +0.93 eV and work of separation 0.79 J/m², with a bare ionisation energy of 9.52 eV for ZnWO₄ and O–C nearest across (its joined cell's furthest atom, of Zn, moved 1.41 Å; less sure, for states deep in a bare slab's gap and a rearranged joined cell)"], "bonding": "shortest distance across 1.42 Å (O–C, the film's atom first); contacts within 1.17 times their covalent radii and 0.7 Å of both atoms' shortest: O–C 5.3 per nm² at 1.42–1.43 Å, Zn–C 2.6 per nm² at 2.02 Å, W–C 2.6 per nm² at 2.40 Å", "structure": {"cell_A": [[5.033, 0.0, 0.0], [0.0, 7.549, 0.0], [0.0, 0.0, 48.0]], "symbols": "C C C C C C C C C C C C C C C C H H C C C C C C C C C C C C C C C C H H C C C C C C C C C C C C C C C C H H C C C C C C C C C C C C C C C C H H C C C C C C C C C C C C C C C C H H C C C C C C C C C C C C C C C C H H O O Zn W O O O O W Zn O O O O Zn W O O O O W Zn O O O O Zn W O O O O W Zn O O O O Zn W O O O O W Zn O O O O Zn W O O O O W Zn O O", "substrate_atoms": 108, "positions_from_the_learned_potential_A": [[0.15, 1.26, 8.31], [5.03, 0.0, 9.15], [1.26, 0.0, 10.05], [1.26, 1.26, 10.93], [5.03, 1.26, 11.82], [0.0, 0.0, 12.7], [1.26, 0.0, 13.59], [1.26, 1.26, 14.48], [0.0, 1.26, 15.37], [0.0, 0.0, 16.26], [1.26, 0.0, 17.15], [1.27, 1.26, 18.04], [5.03, 1.25, 18.88], [0.03, 0.01, 19.74], [1.19, 0.02, 20.78], [0.85, 1.31, 21.61], [4.79, 1.26, 7.3], [1.15, 1.26, 8.06], [0.15, 3.78, 8.31], [5.03, 2.52, 9.15], [1.26, 2.52, 10.05], [1.26, 3.77, 10.93], [5.03, 3.77, 11.82], [0.0, 2.52, 12.7], [1.26, 2.52, 13.59], [1.26, 3.77, 14.48], [0.0, 3.77, 15.37], [0.0, 2.52, 16.26], [1.26, 2.52, 17.15], [1.26, 3.78, 18.04], [5.01, 3.77, 18.87], [5.02, 2.5, 19.72], [1.13, 2.51, 20.7], [0.74, 3.76, 21.48], [4.79, 3.78, 7.3], [1.15, 3.77, 8.06], [0.15, 6.29, 8.31], [5.03, 5.03, 9.15], [1.26, 5.03, 10.05], [1.26, 6.29, 10.93], [5.03, 6.29, 11.82], [0.0, 5.03, 12.7], [1.26, 5.03, 13.59], [1.26, 6.29, 14.48], [0.0, 6.29, 15.37], [0.0, 5.03, 16.26], [1.26, 5.03, 17.15], [1.27, 6.29, 18.04], [0.01, 6.3, 18.88], [0.01, 5.03, 19.71], [1.14, 5.03, 20.71], [0.79, 6.28, 21.56], [4.79, 6.29, 7.3], [1.15, 6.29, 8.06], [2.66, 1.26, 8.31], [2.51, 0.0, 9.15], [3.77, 0.0, 10.05], [3.78, 1.26, 10.93], [2.52, 1.26, 11.82], [2.52, 0.0, 12.7], [3.77, 0.0, 13.59], [3.77, 1.26, 14.48], [2.52, 1.26, 15.37], [2.52, 0.0, 16.26], [3.77, 0.0, 17.15], [3.76, 1.25, 18.04], [2.51, 1.25, 18.99], [2.52, 7.55, 19.93], [3.87, 7.53, 20.71], [4.2, 1.23, 21.55], [2.27, 1.26, 7.3], [3.67, 1.26, 8.06], [2.66, 3.78, 8.31], [2.51, 2.52, 9.15], [3.77, 2.52, 10.05], [3.78, 3.77, 10.93], [2.52, 3.77, 11.82], [2.52, 2.52, 12.7], [3.77, 2.52, 13.59], [3.77, 3.77, 14.48], [2.52, 3.77, 15.37], [2.52, 2.52, 16.26], [3.77, 2.52, 17.15], [3.76, 3.77, 18.03], [2.51, 3.77, 18.98], [2.5, 2.52, 19.9], [3.83, 2.52, 20.72], [4.22, 3.76, 21.43], [2.27, 3.78, 7.3], [3.67, 3.77, 8.06], [2.66, 6.29, 8.31], [2.51, 5.03, 9.15], [3.77, 5.03, 10.05], [3.78, 6.29, 10.93], [2.52, 6.29, 11.82], [2.52, 5.03, 12.7], [3.77, 5.03, 13.59], [3.77, 6.29, 14.48], [2.52, 6.29, 15.37], [2.52, 5.03, 16.26], [3.77, 5.03, 17.15], [3.77, 6.3, 18.04], [2.52, 6.29, 18.99], [2.5, 5.03, 19.92], [3.81, 5.02, 20.77], [4.32, 6.28, 21.38], [2.27, 6.29, 7.3], [3.67, 6.29, 8.06], [4.7, 1.78, 40.35], [4.02, 4.62, 40.7], [4.65, 0.17, 39.44], [4.02, 3.29, 39.62], [2.35, 2.87, 39.2], [1.01, 6.48, 39.12], [4.91, 3.75, 38.09], [3.28, 7.5, 38.04], [1.7, 6.48, 37.48], [1.56, 2.8, 37.44], [2.47, 4.9, 37.29], [0.64, 0.95, 37.34], [0.13, 6.22, 36.48], [3.39, 2.24, 36.44], [4.22, 4.39, 36.27], [4.15, 0.65, 36.27], [2.56, 7.21, 35.74], [0.93, 3.41, 35.58], [4.9, 0.69, 34.64], [3.26, 4.45, 34.5], [1.65, 3.44, 33.93], [1.61, 7.3, 33.97], [2.43, 1.86, 33.78], [0.68, 5.46, 33.76], [0.08, 3.16, 32.96], [3.37, 6.77, 32.94], [4.19, 1.32, 32.76], [4.14, 5.18, 32.8], [2.54, 4.17, 32.22], [0.9, 0.38, 32.09], [4.88, 5.2, 31.14], [3.23, 1.42, 31.0], [1.63, 0.41, 30.43], [1.58, 4.27, 30.47], [2.4, 6.38, 30.28], [0.66, 2.43, 30.26], [0.06, 0.13, 29.46], [3.35, 3.73, 29.44], [4.17, 5.84, 29.26], [4.12, 2.15, 29.3], [2.52, 1.14, 28.72], [0.88, 4.9, 28.59], [4.87, 2.15, 27.62], [3.15, 5.92, 27.48], [1.55, 4.95, 26.93], [1.56, 1.17, 26.98], [2.26, 3.33, 26.79], [0.58, 6.95, 26.77], [5.01, 4.64, 25.99], [3.32, 0.76, 25.88], [4.1, 2.86, 25.96], [4.02, 6.67, 25.8], [2.36, 5.73, 25.17], [1.07, 1.55, 24.77], [4.68, 6.58, 24.18], [3.31, 3.17, 24.26], [2.08, 2.14, 23.49], [1.4, 5.92, 23.47], [3.44, 1.06, 22.75], [1.28, 3.74, 22.8]], "relaxed_positions_A": [[0.15, 1.26, 8.31], [5.03, 0.0, 9.15], [1.26, 0.0, 10.05], [1.26, 1.26, 10.93], [5.03, 1.26, 11.82], [0.0, 0.0, 12.7], [1.26, 0.0, 13.59], [1.26, 1.26, 14.48], [0.0, 1.26, 15.37], [0.0, 0.0, 16.26], [1.26, 0.0, 17.15], [1.27, 1.25, 18.03], [5.04, 1.25, 18.87], [0.04, 0.02, 19.73], [1.2, 0.02, 20.78], [0.86, 1.32, 21.61], [4.79, 1.26, 7.3], [1.15, 1.26, 8.06], [0.15, 3.78, 8.31], [5.03, 2.52, 9.15], [1.26, 2.52, 10.05], [1.26, 3.77, 10.93], [5.03, 3.77, 11.82], [0.0, 2.52, 12.7], [1.26, 2.52, 13.59], [1.26, 3.77, 14.48], [0.0, 3.77, 15.37], [0.0, 2.52, 16.26], [1.26, 2.52, 17.15], [1.26, 3.78, 18.04], [5.01, 3.77, 18.88], [5.02, 2.5, 19.71], [1.14, 2.51, 20.69], [0.74, 3.76, 21.49], [4.79, 3.78, 7.3], [1.15, 3.77, 8.06], [0.15, 6.29, 8.31], [5.03, 5.03, 9.15], [1.26, 5.03, 10.05], [1.26, 6.29, 10.93], [5.03, 6.29, 11.82], [0.0, 5.03, 12.7], [1.26, 5.03, 13.59], [1.26, 6.29, 14.48], [0.0, 6.29, 15.37], [0.0, 5.03, 16.26], [1.26, 5.03, 17.15], [1.27, 6.29, 18.04], [0.0, 6.3, 18.89], [0.01, 5.04, 19.73], [1.16, 5.03, 20.72], [0.82, 6.28, 21.55], [4.79, 6.29, 7.3], [1.15, 6.29, 8.06], [2.66, 1.26, 8.31], [2.51, 0.0, 9.15], [3.77, 0.0, 10.05], [3.78, 1.26, 10.93], [2.52, 1.26, 11.82], [2.52, 0.0, 12.7], [3.77, 0.0, 13.59], [3.77, 1.26, 14.48], [2.52, 1.26, 15.37], [2.52, 0.0, 16.26], [3.77, 0.0, 17.15], [3.76, 1.25, 18.04], [2.52, 1.25, 18.98], [2.53, 7.55, 19.92], [3.89, 7.54, 20.71], [4.21, 1.24, 21.55], [2.27, 1.26, 7.3], [3.67, 1.26, 8.06], [2.66, 3.78, 8.31], [2.51, 2.52, 9.15], [3.77, 2.52, 10.05], [3.78, 3.77, 10.93], [2.52, 3.77, 11.82], [2.52, 2.52, 12.7], [3.77, 2.52, 13.59], [3.77, 3.77, 14.48], [2.52, 3.77, 15.37], [2.52, 2.52, 16.26], [3.77, 2.52, 17.15], [3.76, 3.78, 18.04], [2.51, 3.78, 18.99], [2.51, 2.51, 19.9], [3.85, 2.51, 20.7], [4.21, 3.75, 21.45], [2.27, 3.78, 7.3], [3.67, 3.77, 8.06], [2.66, 6.29, 8.31], [2.51, 5.03, 9.15], [3.77, 5.03, 10.05], [3.78, 6.29, 10.93], [2.52, 6.29, 11.82], [2.52, 5.03, 12.7], [3.77, 5.03, 13.59], [3.77, 6.29, 14.48], [2.52, 6.29, 15.37], [2.52, 5.03, 16.26], [3.77, 5.03, 17.15], [3.77, 6.29, 18.05], [2.52, 6.29, 19.0], [2.5, 5.03, 19.93], [3.79, 5.02, 20.82], [4.3, 6.28, 21.4], [2.27, 6.29, 7.3], [3.67, 6.29, 8.06], [4.72, 1.76, 40.31], [4.04, 4.61, 40.67], [4.66, 0.16, 39.4], [4.04, 3.28, 39.58], [2.37, 2.86, 39.16], [1.02, 6.47, 39.08], [4.93, 3.73, 38.05], [3.3, 7.49, 38.0], [1.71, 6.47, 37.44], [1.58, 2.79, 37.4], [2.49, 4.89, 37.26], [0.66, 0.94, 37.31], [0.14, 6.21, 36.44], [3.41, 2.22, 36.4], [4.24, 4.38, 36.23], [4.16, 0.63, 36.23], [2.58, 7.2, 35.7], [0.95, 3.4, 35.54], [4.92, 0.68, 34.6], [3.28, 4.44, 34.46], [1.67, 3.43, 33.89], [1.62, 7.29, 33.93], [2.45, 1.85, 33.74], [0.7, 5.45, 33.72], [0.1, 3.15, 32.93], [3.39, 6.75, 32.91], [4.21, 1.31, 32.72], [4.16, 5.17, 32.76], [2.56, 4.16, 32.19], [0.92, 0.37, 32.05], [4.89, 5.19, 31.1], [3.25, 1.41, 30.96], [1.65, 0.4, 30.39], [1.6, 4.25, 30.43], [2.42, 6.36, 30.24], [0.68, 2.42, 30.22], [0.08, 0.11, 29.43], [3.37, 3.72, 29.41], [4.19, 5.83, 29.22], [4.14, 2.13, 29.26], [2.54, 1.13, 28.69], [0.89, 4.89, 28.55], [4.88, 2.15, 27.59], [3.19, 5.91, 27.47], [1.59, 4.93, 26.89], [1.59, 1.16, 26.9], [2.3, 3.31, 26.77], [0.61, 6.94, 26.75], [5.05, 4.62, 25.95], [3.37, 0.76, 25.84], [4.16, 2.82, 25.86], [4.07, 6.65, 25.76], [2.4, 5.72, 25.16], [1.08, 1.57, 24.8], [4.72, 6.55, 24.15], [3.28, 3.27, 24.22], [2.11, 2.14, 23.48], [1.46, 5.89, 23.43], [3.48, 1.09, 22.77], [1.27, 3.72, 22.82]], "largest_force_eV_per_A": 0.235}, "notes_on_the_results": {"warnings": ["Alone, the slab of C has states deep in its gap, as a face that isn't fully reconstructed does. Its bare levels, the dipole and the work may therefore be far from a real surface's, and so may the line-up where the crystals hardly bond.", "The joined cell has rearranged, moving an atom of O in ZnWO₄ by 1.4 Å, and another search could end elsewhere."]}, "run_times": ["structure search with the learned potential PET-MAD and D3 (168 atoms): 1,091 s on 16 vCPUs (AMD EPYC).", "r²SCAN+rVV10 potentials and edges of a bulk crystal in our DFT code, 2 runs (2 to 12 atoms): 7 to 11 s each on 16 vCPUs (AMD EPYC, Intel Xeon).", "HSE06 band edges of a bulk crystal in our DFT code, 2 runs (2 to 12 atoms): 4 to 9 s each on 16 vCPUs (AMD EPYC).", "r²SCAN+rVV10 relaxation of a slab in our DFT code, 6 runs (60 to 168 atoms): 45 to 937 s each on 16 vCPUs (AMD EPYC, Intel Xeon).", "r²SCAN+rVV10 single point of a slab in our DFT code, 5 runs (60 to 168 atoms): 31 to 183 s each on 16 vCPUs (Intel Xeon)."]}